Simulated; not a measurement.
{"material": "Pm-3m BaSnO₃(110) on C2/m AlWO₄(20-1)", "family": "junctions of semiconductors and insulators", "design": {"substrate": "AlWO4", "film": "BaSnO3", "fit": 1}, "method": "One abrupt interface between two stoichiometric slabs in vacuum, at 0 K, with the film strained to the substrate. Indices are on the axes of each space group's standard setting. Each crystal was relaxed beforehand in r²SCAN+rVV10 in VASP. The learned potential PET-MAD ranked its faces and endings, and with D3 chose the arrangement, and but for magnetic metals and some other magnets set the film's thinning and inner displacements and each slab's far face, which DFT holds as they are. r²SCAN+rVV10 in our DFT code (PAW, 480 eV, dipole correction) relaxed up to 6 Å on each side of the interface, and the same atoms of each slab alone, for up to three pairs of endings. The values are those of the pair with the highest work of separation less the cost of its two cuts, which is the potential's less what the bare slabs gain in DFT. Band edges are those of the unstrained bulk crystals in HSE06, plus any spin–orbit shift from r²SCAN in VASP, lined up by the atoms' potentials in each slab's middle, and followed to the interface along any field there.", "check_against_measurements": {"summary": "The valence offsets were compared with published measurements on 103 pairs, whatever face was measured, and the conduction offsets on 40, many of them derived from measured gaps. They were 0.91 and 0.93 eV off (root mean square). Half of the valence offsets were within 0.38 eV, but 19 missed by over 1 eV, and the worst by 3.9 eV. Sorted afterwards, those with a face that is said to be made neutral by a partly filled plane, or with a warning of a field, did no better than predicting no change, and those with a gap of over 6 eV were about 1.2 eV off. The work and the dipole are unchecked. About a fifth of the library was added after this comparison: most of its magnets, ordered alloys and semimetals, every crystal of over 24 atoms, and those with Pr, Nd or a noble gas.", "properties": {"valence offset": {"bar": "missed, with a mean error in a change of 0.92 eV, against a bar of 0.35 and 1.76 for predicting no change", "least_change_taken_as_resolved": "0.95 eV"}, "conduction offset": {"bar": "missed, with a mean error in a change of 0.70 eV, against a bar of 0.35 and 1.42 for predicting no change", "least_change_taken_as_resolved": "0.95 eV"}}}, "warnings": ["Nothing tests how far the two crystals would react in time, or whether this interface could be grown. Other faces, endings or oxygen contents can give very different values."], "caution": "Some of these results are doubtful; see the notes after them.", "substrate": {"formula": "AlWO4", "space_group": "C2/m", "lattice_lengths_A": [9.084, 5.71, 4.547], "face": "(20-1)", "cells_in_the_ending": 1, "outer_planes_before_relaxing": "O₂, Al₂W₂O₄ at 1.5 Å, O₂ at 2.9 Å", "on_the_relaxed_bare_face": "each element's outermost atom lies at a depth of 0.0 Å for O, 1.4 Å for W and 1.5 Å for Al", "hse06_gap_eV": 2.33, "r2scan_rvv10_gap_without_spin_orbit_coupling_eV": 1.41, "spin_orbit_coupling_included": true, "bare_ionisation_energy_eV": 7.6, "bare_electron_affinity_eV": 5.27}, "film": {"formula": "BaSnO3", "space_group": "Pm-3m", "lattice_lengths_A": [4.123, 4.123, 4.123], "face": "(110)", "cells_in_the_ending": 1, "outer_planes_before_relaxing": "O, BaSnO at 1.5 Å, O₂ at 2.9 Å (the cut goes through a plane of O₂, and leaves it partly filled, with O)", "on_the_relaxed_bare_face": "each element's outermost atom lies at a depth of 0.0 Å for O, 1.0 Å for Ba and 1.3 Å for Sn", "note": "The lattice lengths are the unstrained crystal's, and the bare levels the strained film's.", "hse06_gap_eV": 2.58, "r2scan_rvv10_gap_without_spin_orbit_coupling_eV": 1.63, "spin_orbit_coupling_included": true, "bare_ionisation_energy_eV": 7.56, "bare_electron_affinity_eV": 4.97}, "fit": "3 cells of BaSnO₃(110) on 2 of AlWO₄(20-1), with [1-10] along [010], in 71.9 Å² and 273 atoms; the film is strained by +1.9% and −2.1% in the plane and +0.2% along its normal", "values": {"valence_offset_eV": -0.65, "conduction_offset_eV": -0.39, "work_of_separation_J_per_m2": 0.72, "shortest_distance_across_A": 1.84, "interface_dipole_eV": -0.69, "alignment": "staggered (type II), with the lower conduction edge in BaSnO₃ and the higher valence edge in AlWO₄"}, "standard_errors": {}, "definitions": {"valence_offset_eV": "The film's valence edge less the substrate's.", "conduction_offset_eV": "The film's conduction edge less the substrate's.", "work_of_separation_J_per_m2": "The energy to part the interface into two relaxed slabs, with the film still strained.", "shortest_distance_across_A": "The shortest distance between an atom of the substrate and one of the film.", "interface_dipole_eV": "How far joining raises the film's levels against the substrate's, from where a common vacuum level puts them."}, "search": ["the learned potential PET-MAD, with D3's dispersion, relaxed 32 placings, and has a work of separation of 0.68 J/m² for this one", "AlWO₄ ends, before relaxing and in one cell of its face, in O₂, Al₂W₂O₄ at 1.5 Å, O₂ at 2.9 Å", "BaSnO₃ ends, before relaxing and in one cell of its face, in O, BaSnO at 1.5 Å, O₂ at 2.9 Å (the cut goes through a plane of O₂, and leaves it partly filled, with O)"], "other_endings": [], "bonding": "shortest distance across 1.84 Å (O–Al, the film's atom first); contacts within 1.17 times their covalent radii and 0.7 Å of both atoms' shortest: O–Al 1.4 per nm² at 1.84 Å, Ba–O 5.6 per nm² at 2.74–2.90 Å", "structure": {"cell_A": [[5.71, 0.0, 0.0], [0.0, 12.6, 0.0], [0.0, 0.0, 57.6]], "symbols": "O O Al O O W W O O Al O O O O Al O O W W O O Al O O O O Al O O W W O O Al O O O O Al O O W W O O Al O O O O Al O O W W O O Al O O O O Al O O W W O O Al O O O O Al O O W W O O Al O O O O Al O O W W O O Al O O O O Al O O W W O O Al O O O O Al O O W W O O Al O O O O Al O O W W O O Al O O O O Al O O W W O O Al O O O O Al O O W W O O Al O O O O Al O O W W O O Al O O O Ba Sn O O O Ba Sn O O O Ba Sn O O O Ba Sn O O O Ba Sn O O O Ba Sn O O O Ba Sn O O O Ba Sn O O O Ba Sn O O O Ba Sn O O O Ba Sn O O O Ba Sn O O O Ba Sn O O O Ba Sn O O O Ba Sn O O O Ba Sn O O O Ba Sn O O O Ba Sn O O O Ba Sn O O O Ba Sn O O O Ba Sn O O", "substrate_atoms": 168, "positions_from_the_learned_potential_A": [[2.86, 6.33, 6.86], [5.71, 6.24, 7.11], [5.71, 3.15, 8.43], [4.25, 4.3, 8.23], [1.46, 4.3, 8.23], [4.19, 6.26, 8.25], [1.53, 6.26, 8.25], [4.3, 1.93, 8.23], [1.41, 1.94, 8.23], [2.85, 3.08, 8.59], [5.71, 6.3, 9.6], [2.85, 6.25, 9.73], [5.71, 3.16, 10.21], [2.86, 3.11, 10.38], [2.85, 0.03, 11.53], [1.39, 1.23, 11.62], [4.32, 1.22, 11.62], [1.3, 3.13, 11.69], [4.41, 3.13, 11.69], [4.31, 5.04, 11.63], [1.4, 5.04, 11.63], [2.85, 6.24, 11.74], [2.85, 3.15, 12.97], [5.71, 3.11, 13.16], [2.85, 0.01, 13.46], [2.85, 6.27, 13.65], [2.85, 3.17, 14.84], [1.41, 4.39, 14.94], [4.3, 4.39, 14.94], [1.3, 6.29, 14.95], [4.41, 6.29, 14.95], [1.45, 1.89, 14.95], [4.26, 1.89, 14.95], [5.71, 3.11, 15.05], [2.85, 6.3, 16.25], [5.71, 6.27, 16.44], [2.85, 3.16, 16.74], [5.71, 3.13, 16.93], [5.71, 0.02, 18.12], [4.26, 1.24, 18.22], [1.45, 1.24, 18.22], [4.16, 3.14, 18.22], [1.55, 3.14, 18.22], [1.45, 5.04, 18.23], [4.26, 5.04, 18.23], [5.71, 6.26, 18.33], [5.71, 3.15, 19.52], [2.85, 3.12, 19.71], [5.71, 0.01, 20.01], [5.71, 6.28, 20.2], [5.71, 3.17, 21.39], [4.26, 4.39, 21.49], [1.45, 4.39, 21.49], [4.16, 6.29, 21.5], [1.55, 6.29, 21.5], [4.3, 1.89, 21.5], [1.41, 1.89, 21.5], [2.85, 3.11, 21.6], [2.85, 0.01, 22.8], [2.85, 6.27, 22.99], [5.71, 3.17, 23.29], [2.85, 3.13, 23.48], [2.85, 0.03, 24.69], [1.39, 1.25, 24.79], [4.31, 1.25, 24.8], [1.31, 3.15, 24.76], [4.41, 3.15, 24.76], [4.32, 5.05, 24.81], [1.39, 5.05, 24.8], [2.86, 6.26, 24.9], [2.86, 3.17, 26.08], [0.0, 3.12, 26.24], [2.84, 0.04, 26.63], [2.86, 6.28, 26.78], [2.86, 3.23, 27.89], [1.41, 4.38, 28.2], [4.31, 4.38, 28.2], [1.31, 6.37, 28.14], [4.39, 6.35, 28.1], [1.47, 1.98, 28.23], [4.25, 1.98, 28.22], [0.01, 3.15, 28.01], [5.7, 0.09, 29.33], [0.0, 6.22, 29.58], [0.0, 0.03, 6.86], [2.85, 12.54, 7.11], [2.85, 9.45, 8.43], [1.39, 10.6, 8.23], [4.32, 10.61, 8.23], [1.33, 12.56, 8.25], [4.38, 12.56, 8.25], [1.45, 8.23, 8.23], [4.26, 8.24, 8.23], [5.71, 9.38, 8.59], [2.85, 12.6, 9.6], [5.71, 12.55, 9.73], [2.85, 9.46, 10.21], [0.0, 9.41, 10.38], [5.71, 6.33, 11.53], [4.24, 7.53, 11.62], [1.47, 7.52, 11.62], [4.15, 9.43, 11.69], [1.56, 9.43, 11.69], [1.46, 11.34, 11.63], [4.25, 11.34, 11.63], [5.71, 12.54, 11.74], [5.71, 9.45, 12.97], [2.85, 9.41, 13.16], [5.71, 6.31, 13.46], [5.71, 12.57, 13.65], [5.71, 9.47, 14.84], [4.26, 10.69, 14.94], [1.45, 10.69, 14.94], [4.16, 12.59, 14.95], [1.55, 12.59, 14.95], [4.3, 8.19, 14.95], [1.41, 8.19, 14.95], [2.85, 9.41, 15.05], [5.71, 12.6, 16.25], [2.85, 12.57, 16.44], [5.71, 9.46, 16.74], [2.85, 9.43, 16.93], [2.85, 6.32, 18.12], [1.41, 7.54, 18.22], [4.3, 7.54, 18.22], [1.3, 9.44, 18.22], [4.41, 9.44, 18.22], [4.3, 11.34, 18.23], [1.41, 11.34, 18.23], [2.85, 12.56, 18.33], [2.85, 9.45, 19.52], [5.71, 9.42, 19.71], [2.85, 6.31, 20.01], [2.85, 12.58, 20.2], [2.85, 9.47, 21.39], [1.41, 10.69, 21.49], [4.3, 10.69, 21.49], [1.3, 12.59, 21.5], [4.41, 12.59, 21.5], [1.45, 8.19, 21.5], [4.26, 8.19, 21.5], [5.71, 9.41, 21.6], [5.71, 6.31, 22.8], [5.71, 12.57, 22.99], [2.85, 9.47, 23.29], [5.71, 9.43, 23.48], [0.0, 6.35, 24.69], [4.25, 7.54, 24.79], [1.46, 7.54, 24.79], [4.14, 9.45, 24.77], [1.57, 9.45, 24.77], [1.46, 11.36, 24.8], [4.24, 11.36, 24.81], [5.71, 12.55, 24.89], [5.71, 9.47, 26.04], [2.85, 9.42, 26.27], [0.01, 6.34, 26.64], [0.0, 12.6, 26.79], [5.7, 9.53, 27.8], [4.3, 10.69, 28.17], [1.4, 10.69, 28.16], [4.17, 0.03, 28.1], [1.53, 0.02, 28.13], [4.37, 8.28, 28.23], [1.34, 8.29, 28.19], [2.84, 9.46, 28.52], [2.86, 6.52, 29.23], [2.86, 12.36, 29.47], [3.16, 1.13, 50.74], [4.34, 11.63, 49.73], [1.69, 1.13, 49.48], [1.39, 11.63, 49.54], [0.01, 1.13, 48.33], [2.9, 1.13, 47.88], [1.63, 11.63, 46.59], [4.5, 1.13, 46.65], [4.52, 11.63, 46.65], [3.08, 1.13, 45.18], [0.22, 1.13, 45.18], [4.5, 11.63, 43.72], [1.65, 1.13, 43.72], [1.65, 11.63, 43.72], [0.22, 1.13, 42.25], [3.08, 1.13, 42.25], [1.65, 11.63, 40.79], [4.5, 1.13, 40.79], [4.5, 11.63, 40.79], [3.08, 1.13, 39.33], [0.22, 1.13, 39.33], [4.5, 11.63, 37.87], [1.65, 1.13, 37.87], [1.65, 11.63, 37.87], [0.22, 1.13, 36.41], [3.08, 1.13, 36.41], [1.63, 11.6, 34.98], [4.49, 1.1, 34.96], [4.51, 11.61, 34.93], [2.87, 1.11, 33.76], [0.0, 0.98, 33.27], [4.4, 11.69, 31.77], [1.68, 1.15, 32.17], [1.53, 11.61, 32.0], [3.21, 1.37, 31.02], [3.16, 5.33, 50.74], [4.34, 3.23, 49.73], [1.69, 5.33, 49.48], [1.39, 3.23, 49.54], [0.01, 5.33, 48.33], [2.9, 5.33, 47.88], [1.63, 3.23, 46.59], [4.5, 5.33, 46.65], [4.52, 3.23, 46.65], [3.08, 5.33, 45.18], [0.22, 5.33, 45.18], [4.5, 3.23, 43.72], [1.65, 5.33, 43.72], [1.65, 3.23, 43.72], [0.22, 5.33, 42.25], [3.08, 5.33, 42.25], [1.65, 3.23, 40.79], [4.5, 5.33, 40.79], [4.5, 3.23, 40.79], [3.08, 5.33, 39.33], [0.22, 5.33, 39.33], [4.5, 3.23, 37.87], [1.65, 5.33, 37.87], [1.65, 3.23, 37.87], [0.22, 5.33, 36.41], [3.08, 5.33, 36.41], [1.65, 3.23, 35.07], [4.49, 5.36, 34.96], [4.55, 3.23, 34.92], [2.87, 5.34, 33.76], [0.0, 5.47, 33.27], [4.4, 3.24, 32.13], [1.66, 5.31, 32.16], [1.31, 3.22, 32.2], [3.2, 5.1, 31.02], [3.16, 9.53, 50.74], [4.34, 7.43, 49.73], [1.69, 9.53, 49.48], [1.39, 7.43, 49.54], [0.01, 9.53, 48.33], [2.9, 9.53, 47.88], [1.63, 7.43, 46.59], [4.5, 9.53, 46.65], [4.52, 7.43, 46.65], [3.08, 9.53, 45.18], [0.22, 9.53, 45.18], [4.5, 7.43, 43.72], [1.65, 9.53, 43.72], [1.65, 7.43, 43.72], [0.22, 9.53, 42.25], [3.08, 9.53, 42.25], [1.65, 7.43, 40.79], [4.5, 9.53, 40.79], [4.5, 7.43, 40.79], [3.08, 9.53, 39.33], [0.22, 9.53, 39.33], [4.5, 7.43, 37.87], [1.65, 9.53, 37.87], [1.65, 7.43, 37.87], [0.22, 9.53, 36.41], [3.08, 9.53, 36.41], [1.63, 7.46, 34.98], [4.5, 9.53, 34.91], [4.5, 7.46, 34.93], [3.06, 9.54, 33.45], [0.08, 9.53, 33.24], [4.37, 7.35, 31.76], [1.69, 9.53, 32.01], [1.54, 7.45, 32.01], [2.88, 9.49, 30.34]], "relaxed_positions_A": [[2.86, 6.33, 6.86], [5.71, 6.24, 7.11], [5.71, 3.15, 8.43], [4.25, 4.3, 8.23], [1.46, 4.3, 8.23], [4.19, 6.26, 8.25], [1.53, 6.26, 8.25], [4.3, 1.93, 8.23], [1.41, 1.94, 8.23], [2.85, 3.08, 8.59], [5.71, 6.3, 9.6], [2.85, 6.25, 9.73], [5.71, 3.16, 10.21], [2.86, 3.11, 10.38], [2.85, 0.03, 11.53], [1.39, 1.23, 11.62], [4.32, 1.22, 11.62], [1.3, 3.13, 11.69], [4.41, 3.13, 11.69], [4.31, 5.04, 11.63], [1.4, 5.04, 11.63], [2.85, 6.24, 11.74], [2.85, 3.15, 12.97], [5.71, 3.11, 13.16], [2.85, 0.01, 13.46], [2.85, 6.27, 13.65], [2.85, 3.17, 14.84], [1.41, 4.39, 14.94], [4.3, 4.39, 14.94], [1.3, 6.29, 14.95], [4.41, 6.29, 14.95], [1.45, 1.89, 14.95], [4.26, 1.89, 14.95], [5.71, 3.11, 15.05], [2.85, 6.3, 16.25], [5.71, 6.27, 16.44], [2.85, 3.16, 16.74], [5.71, 3.13, 16.93], [5.71, 0.02, 18.12], [4.26, 1.24, 18.22], [1.45, 1.24, 18.22], [4.16, 3.14, 18.22], [1.55, 3.14, 18.22], [1.45, 5.04, 18.23], [4.26, 5.04, 18.23], [5.71, 6.26, 18.33], [5.71, 3.15, 19.52], [2.85, 3.12, 19.71], [5.71, 0.01, 20.01], [5.71, 6.28, 20.2], [5.71, 3.17, 21.39], [4.26, 4.39, 21.49], [1.45, 4.39, 21.49], [4.16, 6.29, 21.5], [1.55, 6.29, 21.5], [4.3, 1.89, 21.5], [1.41, 1.89, 21.5], [2.85, 3.11, 21.6], [2.85, 0.01, 22.8], [2.85, 6.27, 22.99], [5.71, 3.17, 23.29], [2.85, 3.13, 23.48], [2.85, 0.01, 24.7], [1.41, 1.25, 24.79], [4.3, 1.25, 24.79], [1.31, 3.15, 24.75], [4.41, 3.15, 24.76], [4.31, 5.04, 24.79], [1.41, 5.04, 24.79], [2.86, 6.27, 24.91], [2.86, 3.17, 26.06], [0.0, 3.13, 26.23], [2.85, 0.02, 26.63], [2.87, 6.28, 26.78], [2.86, 3.25, 27.89], [1.43, 4.41, 28.18], [4.31, 4.4, 28.18], [1.32, 6.4, 28.14], [4.41, 6.38, 28.11], [1.47, 2.01, 28.22], [4.26, 2.02, 28.22], [0.02, 3.2, 28.01], [5.71, 0.17, 29.37], [0.03, 6.12, 29.59], [0.0, 0.03, 6.86], [2.85, 12.54, 7.11], [2.85, 9.45, 8.43], [1.39, 10.6, 8.23], [4.32, 10.61, 8.23], [1.33, 12.56, 8.25], [4.38, 12.56, 8.25], [1.45, 8.23, 8.23], [4.26, 8.24, 8.23], [5.71, 9.38, 8.59], [2.85, 12.6, 9.6], [5.71, 12.55, 9.73], [2.85, 9.46, 10.21], [0.0, 9.41, 10.38], [5.71, 6.33, 11.53], [4.24, 7.53, 11.62], [1.47, 7.52, 11.62], [4.15, 9.43, 11.69], [1.56, 9.43, 11.69], [1.46, 11.34, 11.63], [4.25, 11.34, 11.63], [5.71, 12.54, 11.74], [5.71, 9.45, 12.97], [2.85, 9.41, 13.16], [5.71, 6.31, 13.46], [5.71, 12.57, 13.65], [5.71, 9.47, 14.84], [4.26, 10.69, 14.94], [1.45, 10.69, 14.94], [4.16, 12.59, 14.95], [1.55, 12.59, 14.95], [4.3, 8.19, 14.95], [1.41, 8.19, 14.95], [2.85, 9.41, 15.05], [5.71, 12.6, 16.25], [2.85, 12.57, 16.44], [5.71, 9.46, 16.74], [2.85, 9.43, 16.93], [2.85, 6.32, 18.12], [1.41, 7.54, 18.22], [4.3, 7.54, 18.22], [1.3, 9.44, 18.22], [4.41, 9.44, 18.22], [4.3, 11.34, 18.23], [1.41, 11.34, 18.23], [2.85, 12.56, 18.33], [2.85, 9.45, 19.52], [5.71, 9.42, 19.71], [2.85, 6.31, 20.01], [2.85, 12.58, 20.2], [2.85, 9.47, 21.39], [1.41, 10.69, 21.49], [4.3, 10.69, 21.49], [1.3, 12.59, 21.5], [4.41, 12.59, 21.5], [1.45, 8.19, 21.5], [4.26, 8.19, 21.5], [5.71, 9.41, 21.6], [5.71, 6.31, 22.8], [5.71, 12.57, 22.99], [2.85, 9.47, 23.29], [5.71, 9.43, 23.48], [0.0, 6.34, 24.7], [4.27, 7.54, 24.78], [1.45, 7.54, 24.79], [4.14, 9.45, 24.77], [1.57, 9.45, 24.77], [1.45, 11.35, 24.79], [4.26, 11.35, 24.79], [5.71, 12.56, 24.91], [5.71, 9.46, 26.02], [2.86, 9.43, 26.28], [0.01, 6.32, 26.63], [-0.01, 12.6, 26.79], [5.7, 9.56, 27.79], [4.32, 10.7, 28.17], [1.38, 10.7, 28.14], [4.15, 0.08, 28.12], [1.55, 0.05, 28.14], [4.39, 8.31, 28.23], [1.33, 8.32, 28.18], [2.84, 9.5, 28.5], [2.86, 6.63, 29.25], [2.85, 12.22, 29.46], [3.11, 1.1, 50.67], [4.29, 11.61, 49.67], [1.64, 1.11, 49.41], [1.35, 11.61, 49.47], [-0.04, 1.1, 48.26], [2.85, 1.11, 47.81], [1.58, 11.6, 46.52], [4.45, 1.1, 46.58], [4.47, 11.61, 46.59], [3.03, 1.11, 45.11], [0.17, 1.11, 45.11], [4.45, 11.61, 43.65], [1.6, 1.11, 43.65], [1.6, 11.61, 43.65], [0.17, 1.11, 42.19], [3.03, 1.11, 42.19], [1.6, 11.61, 40.73], [4.45, 1.11, 40.73], [4.45, 11.61, 40.73], [3.03, 1.11, 39.26], [0.17, 1.11, 39.26], [4.45, 11.61, 37.8], [1.6, 1.11, 37.8], [1.6, 11.61, 37.8], [0.17, 1.11, 36.34], [3.03, 1.11, 36.34], [1.59, 11.58, 34.89], [4.45, 1.08, 34.89], [4.46, 11.58, 34.91], [2.83, 1.1, 33.7], [-0.02, 0.96, 33.23], [4.37, 11.67, 31.68], [1.63, 1.12, 32.09], [1.5, 11.58, 31.99], [3.17, 1.34, 30.97], [3.11, 5.3, 50.67], [4.29, 3.2, 49.67], [1.64, 5.31, 49.41], [1.35, 3.2, 49.47], [-0.04, 5.31, 48.26], [2.85, 5.31, 47.81], [1.58, 3.2, 46.52], [4.45, 5.3, 46.58], [4.47, 3.2, 46.59], [3.03, 5.31, 45.11], [0.17, 5.31, 45.11], [4.45, 3.21, 43.65], [1.6, 5.31, 43.65], [1.6, 3.21, 43.65], [0.17, 5.31, 42.19], [3.03, 5.31, 42.19], [1.6, 3.21, 40.73], [4.45, 5.31, 40.73], [4.45, 3.21, 40.73], [3.03, 5.31, 39.26], [0.17, 5.31, 39.26], [4.45, 3.21, 37.8], [1.6, 5.31, 37.8], [1.6, 3.21, 37.8], [0.17, 5.31, 36.34], [3.03, 5.31, 36.34], [1.59, 3.21, 34.97], [4.44, 5.33, 34.88], [4.5, 3.21, 34.87], [2.82, 5.32, 33.68], [-0.03, 5.44, 33.23], [4.35, 3.21, 32.04], [1.61, 5.28, 32.07], [1.27, 3.2, 32.14], [3.15, 5.05, 30.96], [3.11, 9.5, 50.67], [4.29, 7.41, 49.67], [1.64, 9.51, 49.41], [1.35, 7.41, 49.47], [-0.04, 9.51, 48.26], [2.85, 9.51, 47.81], [1.58, 7.4, 46.52], [4.45, 9.5, 46.58], [4.47, 7.4, 46.59], [3.03, 9.51, 45.11], [0.17, 9.51, 45.11], [4.45, 7.41, 43.65], [1.6, 9.51, 43.65], [1.6, 7.41, 43.65], [0.17, 9.51, 42.19], [3.03, 9.51, 42.19], [1.6, 7.41, 40.73], [4.45, 9.51, 40.73], [4.45, 7.41, 40.73], [3.03, 9.51, 39.26], [0.17, 9.51, 39.26], [4.45, 7.41, 37.8], [1.6, 9.51, 37.8], [1.6, 7.41, 37.8], [0.17, 9.51, 36.34], [3.03, 9.51, 36.34], [1.58, 7.43, 34.89], [4.46, 9.5, 34.84], [4.45, 7.43, 34.91], [3.01, 9.51, 33.42], [0.06, 9.5, 33.21], [4.32, 7.31, 31.65], [1.66, 9.5, 31.96], [1.5, 7.43, 31.98], [2.87, 9.47, 30.34]], "largest_force_eV_per_A": 0.052}, "notes_on_the_results": {"warnings": ["Alone, the slab of AlWO₄ has states deep in its gap, as a face that isn't fully reconstructed does. Its bare levels, the dipole and the work may therefore be far from a real surface's, and so may the line-up where the crystals hardly bond.", "BaSnO₃'s bare levels, and so the dipole, are those of its partly filled plane, and may be far from a real surface's. So may the line-up, where the crystals hardly bond.", "The joined cell has next to no gap in r²SCAN, so the offsets depend on how the states there are filled."]}, "run_times": ["structure search with the learned potential PET-MAD and D3 (273 atoms): 778 s on 16 vCPUs (AMD EPYC).", "r²SCAN+rVV10 potentials and edges of a bulk crystal in our DFT code, 2 runs (5 to 12 atoms): 7 to 8 s each on 16 vCPUs (AMD EPYC, Intel Xeon).", "HSE06 band edges of a bulk crystal in our DFT code, 2 runs (5 to 12 atoms): 6 to 13 s each on 16 vCPUs (AMD EPYC).", "r²SCAN+rVV10 relaxation of a slab in our DFT code, 3 runs (105 to 273 atoms): 119 to 2,350 s each on 16 vCPUs (AMD EPYC, Intel Xeon).", "r²SCAN+rVV10 single point of a slab in our DFT code, 3 runs (105 to 273 atoms): 62 to 364 s each on 16 vCPUs (AMD EPYC, Intel Xeon)."]}